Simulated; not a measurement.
{"property": "nucleation of a metal on a surface: a small cluster, flat against heaped", "metal": "Al", "atoms": 3, "substrate": "bare Ge(100), with buckled dimers (p(2×2))", "series": ["Al clusters on bare Ge(100), with buckled dimers (p(2×2)), by the number of atoms", "Clusters of 3 atoms on bare Ge(100), with buckled dimers (p(2×2)), by the metal", "Clusters of 3 Al atoms, by the substrate"], "slab": "The slab was cut from the bulk crystal, with 7 atomic layers and an H-capped back. The lowest 2 layers and their H are held. Its cell has 72 atoms. The p(2×2) buckling stands in for the real face's closely related c(4×2).", "method": "Plane-wave PAW DFT, with a dipole correction, a 2×2 k-mesh shifted off Γ and 0.03 eV of Gaussian smearing, from which the energies are extrapolated to none. r²SCAN+rVV10 (cutoff 510 eV) chose the structures. PBEsol (510 eV) and rev-vdW-DF2 (510 eV) relaxed those again wherever they give a value, with no wider search. All are on r²SCAN+rVV10's lattice. In the DFT code each final energy had a search for lower electronic states with collinear spins, which doesn't try every magnetic order. There is no spin–orbit, zero-point or thermal term, and no vibrations were calculated. The free atom is in each method's lowest state, which needn't be the real atom's.", "search": "The learned potentials PET-MAD-S v1.6.0 and PET-OMat-S v1.0.0 (with D3) and a third one relaxed 370 random, grown and altered starts, and any that split or came within 4.3 Å of its periodic image was dropped. r²SCAN+rVV10 at 450 eV on a 1×1 k-mesh shifted off Γ began to relax 12 of their low structures, and went on with 3, of which 2 had the full settings. A potential also chose some of the relaxations' steps, but every structure here ends on DFT's own forces (at most 0.06 eV/Å, or 0.08 in the other relaxed methods).", "definitions": "A cluster is heaped if an atom sits on top of others, or stands over 1.2 Å above one and clearly further from the slab, so an upright one counts. Any other is called flat, and can be tilted, puckered or even three-dimensional. Either may be a saddle. One under which a bond of the slab has parted counts apart, as reacted. Reactions, alloying and defects weren't searched for. But for their difference, the energies are of the lower of flat and heaped, and a positive binding is a gain.", "known_errors": "This method missed our own marks against measurements. In r²SCAN+rVV10, dimers' binding on metals had a median error of 47% (0.09 eV; always guessing the measured median gives 34%), too strong in 6 of 14, with the right sign in 10 of 11 changes over 0.1 eV. Lone atoms' binding, nearly all on metals, had a median error of 26% (0.53 eV; always guessing the measured median gives 15%), too strong in 21 of 26, with the right sign in 48 of 62 changes over 0.1 eV. Whether the flat cluster of six is the lower gave the observed wetting in 50 of 59 pairs, and wrongly said 'wets' in 9 and 'does not wet' in 0, while guessing that metals alone are wetted gets 50. No nitride, silica or passivated face was among these. A search of twice the effort from another seed, on 25 random pairs of this sort, ended over 0.1 eV lower for 8 of 129 structures and as much higher for 1 (by at most 1.2 eV, or 11% of that one's binding against free atoms). It found 6 forms that the first hadn't, and missed 3. With a denser mesh (and a metal one layer thicker) or a wider sheet, the binding per atom of 12 clusters of four against free atoms moved by at most 0.09 eV (2%). Heaped less flat moved by at most 0.11 eV (10% of its mean size), but for one case whose new search missed the lowest heap, by 2.0 eV.", "doubts": ["Some of these results are doubtful; see the notes after them."], "energies_eV": {"heaped less flat, for the whole cluster (positive if flat is lower)": {"r²SCAN+rVV10": 1.85, "PBEsol": 1.64, "rev-vdW-DF2": 1.41}, "binding per atom, against lone adatoms": {"r²SCAN+rVV10": 0.58, "PBEsol": 0.55, "rev-vdW-DF2": 0.54}, "binding of the last atom, against a lone adatom": {"r²SCAN+rVV10": 0.48, "PBEsol": 0.47, "rev-vdW-DF2": 0.36}, "energy per atom over the bulk metal": {"r²SCAN+rVV10": 0.15, "PBEsol": 0.26, "rev-vdW-DF2": 0.18}, "binding per atom, against free atoms": {"r²SCAN+rVV10": 3.59, "PBEsol": 3.55, "rev-vdW-DF2": 3.17}}, "agreement_on_the_sign": {"heaped less flat, for the whole cluster (positive if flat is lower)": "all 3 methods agree", "binding per atom, against lone adatoms": "all 3 methods agree"}, "structures_in_r²SCAN+rVV10": {"surface_cell_ang": [[11.31, 0.0], [0.0, 11.31]], "flat": {"shape": "a line", "raised_atoms": 0, "distances_between_neighbours_ang": [2.71, 2.84], "each_atom's_nearest_in_the_slab_ang": ["Ge 2.52, Ge 2.55, Ge 2.68", "Ge 2.55, Ge 2.56, Ge 2.72", "Ge 2.52, Ge 2.55"], "heights_over_the_clean_slab's_highest_atom_but_H_ang": [0.66, 0.66, 1.04], "largest_move_of_a_slab_atom_but_H_ang": 1.0, "bader_charge_e": 2.98, "atoms'_Hirshfeld_moments_muB": [0.0, 0.0, 0.0], "moment_of_the_cell_muB": 1.0, "highest_filled_and_lowest_empty_level_on_the_mesh_from_the_vacuum_eV": [-4.63, -4.18], "binding_within_the_cluster_lifted_off_and_frozen_eV": 3.3, "binding_of_that_frozen_cluster_to_the_slab_eV": 7.46, "distance_to_its_periodic_image_ang": 8.3, "atoms_from_its_middle_ang": ["Al -1.90 1.98 -0.13", "Al -0.03 0.01 -0.13", "Al 1.94 -2.00 0.26"], "nearest_slab_atoms_ang": ["Ge -1.70 4.33 -1.01", "Ge 1.32 -4.04 -1.09", "Ge 4.02 -1.34 -1.07", "Ge -4.25 1.58 -1.03", "Ge 2.18 0.50 -1.30", "Ge -0.52 -2.18 -1.35", "Ge -2.57 2.58 -2.65", "Ge 0.38 -0.36 -2.79", "Ge 3.11 -3.12 -2.53"]}, "heaped": {"shape": "planar", "raised_atoms": 1, "distances_between_neighbours_ang": [2.64, 2.64, 2.95], "each_atom's_nearest_in_the_slab_ang": ["Ge 4.59", "Ge 2.51, Ge 2.59, Ge 2.72", "Ge 2.51, Ge 2.59, Ge 2.72"], "heights_over_the_clean_slab's_highest_atom_but_H_ang": [2.98, 0.79, 0.79], "largest_move_of_a_slab_atom_but_H_ang": 0.52, "bader_charge_e": 2.01, "atoms'_Hirshfeld_moments_muB": [0.2, 0.1, 0.1], "moment_of_the_cell_muB": 1.0, "highest_filled_and_lowest_empty_level_on_the_mesh_from_the_vacuum_eV": [-4.45, -4.26], "binding_within_the_cluster_lifted_off_and_frozen_eV": 4.0, "binding_of_that_frozen_cluster_to_the_slab_eV": 4.91, "distance_to_its_periodic_image_ang": 9.2, "atoms_from_its_middle_ang": ["Al -0.01 -0.01 1.46", "Al 0.95 -1.13 -0.73", "Al -0.93 1.14 -0.73"], "nearest_slab_atoms_ang": ["Ge -0.60 3.35 -1.87", "Ge 0.61 -3.34 -1.87", "Ge 3.23 -0.51 -1.78", "Ge -3.23 0.52 -1.77", "Ge -1.49 1.50 -3.37", "Ge 1.50 -1.49 -3.37"]}}, "lone_adatom": {"binding_against_the_free_atom_eV": {"r²SCAN+rVV10": 3.0, "PBEsol": 3.0, "rev-vdW-DF2": 2.63}, "in_r²SCAN+rVV10": {"each_atom's_nearest_in_the_slab_ang": ["Ge 2.50, Ge 2.51, Ge 2.84"], "heights_over_the_clean_slab's_highest_atom_but_H_ang": [0.94], "largest_move_of_a_slab_atom_but_H_ang": 0.52, "bader_charge_e": 1.02, "atoms'_Hirshfeld_moments_muB": [0.0], "moment_of_the_cell_muB": 1.0, "highest_filled_and_lowest_empty_level_on_the_mesh_from_the_vacuum_eV": [-4.72, -4.24]}}, "free_atom's_unpaired_electrons": {"r²SCAN+rVV10": 1.0, "PBEsol": 1.0, "rev-vdW-DF2": 1.0, "HSE06+D3(BJ)": 1.0}, "bulk_metal_cohesive_energy_eV": {"r²SCAN+rVV10": 3.74, "PBEsol": 3.81, "rev-vdW-DF2": 3.35}, "clean_slab_in_r²SCAN+rVV10": {"band_edges_from_the_vacuum_on_a_2x2_mesh_through_Gamma_eV": [-4.95, -4.65]}, "other_runs": "Those of the lone adatom, the clean slab and the other references are in this pair's record of two atoms, and each smaller cluster's in its own.", "notes_on_the_results": {"doubts": ["Under the flat cluster of 2, a slab atom over 4.5 Å away moved by 1.0 Å, so its energy may include a change of the surface itself.", "Under the flat cluster, a slab atom over 4.5 Å away moved by 1.0 Å, so its energy may include a change of the surface itself.", "The lone adatom is only metastable. A separate search found one that stretches or opens a bond of the surface, and is more strongly bound by 0.20 eV in PBEsol (6% of its binding) and 0.20 eV in rev-vdW-DF2 (7% of its binding)."]}, "run_times": ["relaxations with a learned potential, and not DFT, 4 runs (75 atoms): 1 to 12 s each on one shared H100.", "search for a cluster's structures on the learned potential PET-MAD-S v1.6.0 (75 atoms): 292 s on 8 vCPUs (AMD EPYC).", "search for a cluster's structures on the learned potential PET-OMat-S v1.0.0 (75 atoms): 218 s on 8 vCPUs (Intel Xeon).", "r²SCAN+rVV10 points of a first look at a cluster, in the DFT code, 8 runs (75 atoms): 112 to 397 s each on 8 vCPUs (AMD EPYC, AMD EPYC 9755, Intel Xeon).", "r²SCAN+rVV10 points of a first look at a cluster (first steps chosen on PET-MAD-S v1.6.0, corrected to them), in the DFT code (75 atoms): 149 s on 8 vCPUs (AMD EPYC 9755).", "r²SCAN+rVV10 points of a first look at a cluster (first steps chosen on PET-OMat-S v1.0.0, corrected to them), in the DFT code, 3 runs (75 atoms): 115 to 201 s each on 8 vCPUs (AMD EPYC, AMD EPYC 9755).", "r²SCAN+rVV10 points that relax a cluster (first steps chosen on PET-MAD-S v1.6.0, corrected to them), in the DFT code (75 atoms): 384 s on 8 vCPUs (AMD EPYC 9755).", "r²SCAN+rVV10 points that relax a cluster, in the DFT code, 2 runs (75 atoms): 65 to 119 s each on 8 vCPUs (AMD EPYC 9755).", "r²SCAN+rVV10 points that relax a cluster, with the search for lower states (first steps chosen on PET-MAD-S v1.6.0, corrected to them), in the DFT code (75 atoms): 491 s on 16 vCPUs (AMD EPYC).", "r²SCAN+rVV10 points that relax a cluster, with the search for lower states, in the DFT code (75 atoms): 1,101 s on 16 vCPUs (Intel Xeon).", "PBEsol points that relax a cluster, with the search for lower states (first steps chosen on PET-MAD-S v1.6.0, corrected to them), in the DFT code (75 atoms): 496 s on 16 vCPUs (Intel Xeon).", "rev-vdW-DF2 points that relax a cluster, with the search for lower states (first steps chosen on PET-MAD-S v1.6.0, corrected to them), in the DFT code (75 atoms): 367 s on 16 vCPUs (Intel Xeon).", "r²SCAN+rVV10 single points of a cluster lifted off its slab, with the search for lower states, in the DFT code, 2 runs (3 atoms): 196 to 215 s each on 8 vCPUs (AMD EPYC).", "PBEsol points that relax a cluster, with the search for lower states, in the DFT code (75 atoms): 338 s on 16 vCPUs (Intel Xeon).", "rev-vdW-DF2 points that relax a cluster, with the search for lower states, in the DFT code (75 atoms): 402 s on 16 vCPUs (AMD EPYC 9755)."]}